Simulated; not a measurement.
{"material": "P-6m2 MoC(11-20) on Pna2₁ BeSiN₂(010)", "family": "metals on semiconductors and insulators", "design": {"substrate": "BeSiN2", "film": "MoC", "fit": 1}, "method": "One abrupt interface between two stoichiometric slabs in vacuum, at 0 K, with the film strained to the substrate. Indices are on the axes of each space group's standard setting. Each crystal was relaxed beforehand in r²SCAN+rVV10 in VASP. The learned potential PET-MAD ranked its faces and endings, and with D3 chose the arrangement, and but for magnetic metals and some other magnets set the film's thinning and inner displacements and each slab's far face, which DFT holds as they are. r²SCAN+rVV10 in our DFT code (PAW, 480 eV, dipole correction) relaxed up to 6 Å on each side of the interface, and the same atoms of each slab alone, for up to three pairs of endings. The values are those of the pair with the highest work of separation less the cost of its two cuts, which is the potential's less what the bare slabs gain in DFT. Band edges are those of the unstrained bulk crystals in HSE06, plus any spin–orbit shift from r²SCAN in VASP, lined up by the atoms' potentials in each slab's middle, and followed to the interface along any field there.", "check_against_measurements": {"summary": "The barriers were compared with published measurements on 249 pairs, whatever face was measured and with a pair's two barriers related by its measured gap, and were 0.45 eV off for electrons and 0.53 for holes (root mean square), with the largest misses on wide gaps. Their differences between two substrates under one metal beat predicting none, though for electrons only narrowly without the gaps of over 5 eV, but those between two metals on one substrate didn't: they were 0.44 eV off against 0.38, though 70% of those measured at 0.2 eV or more had the right sign. The works were compared with those of 62 pairs, mostly from liquid drops on ceramics or glass and then raised by 28% (the median by which the solid metals' calculated surface energies exceed their liquids' measured surface tensions), and were 0.76 J/m² too high on average, most of all on nitrides, SiC and diamond, and their differences were worse than predicting none (1.04 against 0.54 J/m²). The dipole is unchecked. Where two metals' barriers were calculated to differ by 0.65 eV or more, the measured difference was typically a third of that, so a ranking of metals is the calculation's, and may not hold in real contacts. The 25 electron barriers that were calculated at 0.6 eV or less, with 1.5 eV or more for holes, were 0.5 eV too low on average. About a fifth of the library was added after this comparison: most of its magnets, ordered alloys and semimetals, every crystal of over 24 atoms, and those with Pr, Nd or a noble gas. Eleven electron barriers with those metals, seven of them Cr's, were then 0.77 eV off, or 0.43 without Cr on BN, which was 2.2 eV too low. Three more were stopped unfinished.", "properties": {"electron barrier": {"bar": "missed, with an error in a change of substrate of 0.63 eV, against a bar of 0.40 and 1.31 for predicting no change", "least_change_taken_as_resolved": "0.65 eV"}, "hole barrier": {"bar": "missed, with an error in a change of substrate of 0.80 eV, against a bar of 0.40 and 1.71 for predicting no change", "least_change_taken_as_resolved": "0.8 eV"}}, "failed": {"a barrier's change between two metals on one substrate": "an error of 0.44 eV, against a bar of 0.40 and 0.38 for predicting no change", "work of separation": "an error in a change of 1.04 J/m², against a bar of 0.45 and 0.54 for predicting no change"}}, "known_limit": "Against measurements of liquid metals on crystals with a gap, this method's works of separation did worse than predicting no change. They are those of ideal, clean faces, and can be many times the measured ones, above all on diamond, SiC and nitrides.", "warnings": ["Nothing tests how far the two crystals would react in time, or whether this interface could be grown. Other faces, endings or oxygen contents can give very different values."], "substrate": {"formula": "BeSiN2", "space_group": "Pna2_1", "lattice_lengths_A": [4.969, 5.739, 4.672], "face": "(010)", "cells_in_the_ending": 1, "outer_planes_before_relaxing": "BeSiN₂, BeSiN₂ at 1.5 Å, BeSiN₂ at 2.9 Å", "on_the_relaxed_bare_face": "each element's outermost atom lies at a depth of 0.0 Å for N, 0.2 Å for Be and 0.2 Å for Si", "hse06_gap_eV": 6.5, "r2scan_rvv10_gap_without_spin_orbit_coupling_eV": 5.76, "spin_orbit_coupling_included": false, "bare_ionisation_energy_eV": 7.73, "bare_electron_affinity_eV": 1.23}, "film": {"formula": "MoC", "space_group": "P-6m2", "lattice_lengths_A": [2.909, 2.909, 2.82], "face": "(11-20)", "cells_in_the_ending": 1, "outer_planes_before_relaxing": "MoC, MoC at 1.5 Å, MoC at 2.9 Å", "on_the_relaxed_bare_face": "each element's outermost atom lies at a depth of 0.0 Å for Mo and 0.1 Å for C", "note": "The lattice lengths are the unstrained crystal's, and the bare levels the strained film's.", "bare_work_function_eV": 4.3}, "fit": "5 cells of MoC(11-20) on 3 of BeSiN₂(010), with [1-100] along [100], in 69.7 Å² and 224 atoms; the film is strained by −0.6% and −1.4% in the plane and +0.6% along its normal", "values": {"electron_barrier_eV": 2.9, "hole_barrier_eV": 3.6, "work_of_separation_J_per_m2": 2.49, "shortest_distance_across_A": 1.59, "interface_dipole_eV": 0.17}, "standard_errors": {"electron_barrier_eV": 0.01, "hole_barrier_eV": 0.01, "interface_dipole_eV": 0.03, "shortest_distance_across_A": 0.03}, "definitions": {"electron_barrier_eV": "The substrate's conduction edge less the Fermi level.", "hole_barrier_eV": "The Fermi level less the substrate's valence edge.", "work_of_separation_J_per_m2": "The energy to part the interface into two relaxed slabs, with the film still strained.", "shortest_distance_across_A": "The shortest distance between an atom of the substrate and one of the film.", "interface_dipole_eV": "How far joining raises the film's levels against the substrate's, from where a common vacuum level puts them.", "standard_errors": "Rough allowances for tied endings, a field in a slab, charge in r²SCAN's bands or a semimetal's gap on the k-mesh. They aren't statistical, and leave out the method's own error."}, "search": ["the learned potential PET-MAD, with D3's dispersion, relaxed 32 placings of 2 pairs of endings, and has a work of separation of 2.77 J/m² for this one", "BeSiN₂ ends, before relaxing and in one cell of its face, in BeSiN₂, BeSiN₂ at 1.5 Å, BeSiN₂ at 2.9 Å", "MoC ends, before relaxing and in one cell of its face, in MoC, MoC at 1.5 Å, MoC at 2.9 Å"], "other_endings": ["in the same DFT with BeSiN₂ ending in another arrangement of the same planes, which ranks 0.05 J/m² behind: electron barrier 2.92 eV, hole barrier 3.58 eV, dipole +0.24 eV and work of separation 2.49 J/m², with a bare ionisation energy of 7.65 eV for BeSiN₂ and C–N nearest across (its joined cell's furthest atom, of Be, moved 0.42 Å)", "another pair of endings ties with the first, in this ranking or in the potential's alone, so its values could have come first"], "bonding": "shortest distance across 1.59 Å (C–N, the film's atom first); contacts within 1.17 times their covalent radii and 0.7 Å of both atoms' shortest: C–N 2.9 per nm² at 1.59–1.61 Å, C–Si 4.3 per nm² at 1.79–1.87 Å, Mo–N 5.7 per nm² at 2.05–2.37 Å, Mo–Be 7.2 per nm² at 2.33–2.79 Å", "structure": {"cell_A": [[0.0, 4.969, 0.0], [-14.017, 0.0, 0.0], [0.0, 0.0, 40.96]], "symbols": "N Be Si N N Si Be N N Be Si N N Si Be N N Be Si N N Si Be N N Be Si N N Si Be N N Be Si N N Si Be N N Be Si N N Si Be N N Be Si N N Si Be N N Be Si N N Si Be N N Be Si N N Si Be N N Be Si N N Si Be N N Be Si N N Si Be N N Be Si N N Si Be N N Be Si N N Si Be N N Be Si N N Si Be N N Be Si N N Si Be N N Be Si N N Si Be N N Be Si N N Si Be N N Be Si N N Si Be N Mo C Mo C Mo C Mo C Mo C Mo C Mo C Mo C Mo C Mo C Mo C Mo C Mo C Mo C Mo C Mo C Mo C Mo C Mo C Mo C Mo C Mo C Mo C Mo C Mo C Mo C Mo C Mo C Mo C Mo C Mo C Mo C Mo C Mo C Mo C Mo C Mo C Mo C Mo C Mo C", "substrate_atoms": 144, "positions_from_the_learned_potential_A": [[-6.36, 2.1, 6.72], [-9.47, 1.94, 6.93], [-7.09, 0.67, 6.97], [-8.73, 0.46, 6.78], [-6.41, 4.57, 8.12], [-9.33, 4.54, 8.13], [-6.99, 2.93, 8.07], [-8.77, 2.9, 8.16], [-8.78, 0.41, 9.57], [-7.01, 0.41, 9.63], [-9.34, 2.06, 9.6], [-6.41, 2.09, 9.61], [-8.75, 2.88, 11.01], [-7.01, 2.91, 11.02], [-9.34, 4.56, 11.02], [-6.44, 4.55, 11.04], [-6.44, 2.06, 12.44], [-9.34, 2.07, 12.45], [-7.01, 0.42, 12.45], [-8.75, 0.39, 12.47], [-6.42, 4.58, 13.87], [-9.34, 4.55, 13.89], [-7.01, 2.89, 13.89], [-8.78, 2.91, 13.91], [-8.78, 0.42, 15.31], [-7.01, 0.41, 15.32], [-9.34, 2.06, 15.32], [-6.42, 2.09, 15.34], [-8.75, 2.88, 16.74], [-7.01, 2.91, 16.76], [-9.34, 4.56, 16.76], [-6.44, 4.55, 16.78], [-6.45, 2.08, 18.2], [-9.34, 2.06, 18.19], [-7.0, 0.43, 18.2], [-8.74, 0.38, 18.22], [-6.42, 4.61, 19.65], [-9.34, 4.53, 19.61], [-7.0, 2.92, 19.68], [-8.78, 2.89, 19.72], [-8.78, 0.4, 21.05], [-6.99, 0.46, 21.14], [-9.41, 2.02, 21.08], [-6.39, 2.16, 21.21], [-8.84, 2.84, 22.57], [-7.01, 3.01, 22.63], [-9.48, 4.47, 22.31], [-6.44, 4.64, 22.63], [-1.68, 2.1, 6.72], [-4.79, 1.94, 6.93], [-2.42, 0.67, 6.97], [-4.05, 0.46, 6.78], [-1.74, 4.57, 8.12], [-4.66, 4.54, 8.13], [-2.32, 2.93, 8.07], [-4.1, 2.9, 8.16], [-4.11, 0.41, 9.57], [-2.34, 0.41, 9.63], [-4.67, 2.06, 9.6], [-1.74, 2.09, 9.61], [-4.08, 2.88, 11.01], [-2.33, 2.91, 11.02], [-4.67, 4.56, 11.02], [-1.77, 4.55, 11.04], [-1.77, 2.06, 12.44], [-4.67, 2.07, 12.45], [-2.33, 0.42, 12.45], [-4.08, 0.39, 12.47], [-1.75, 4.58, 13.87], [-4.67, 4.55, 13.89], [-2.33, 2.89, 13.89], [-4.11, 2.91, 13.91], [-4.11, 0.42, 15.31], [-2.33, 0.41, 15.32], [-4.67, 2.06, 15.32], [-1.75, 2.09, 15.34], [-4.08, 2.88, 16.74], [-2.33, 2.91, 16.76], [-4.67, 4.56, 16.76], [-1.77, 4.55, 16.78], [-1.79, 2.06, 18.17], [-4.68, 2.07, 18.2], [-2.35, 0.43, 18.17], [-4.09, 0.39, 18.22], [-1.74, 4.58, 19.59], [-4.68, 4.54, 19.63], [-2.36, 2.91, 19.62], [-4.12, 2.9, 19.72], [-4.08, 0.4, 21.05], [-2.3, 0.46, 21.05], [-4.63, 2.04, 21.14], [-1.74, 2.11, 21.03], [-3.88, 2.84, 22.6], [-2.03, 2.95, 22.56], [-4.57, 4.47, 22.39], [-1.65, 4.65, 22.5], [-11.03, 2.1, 6.72], [-0.12, 1.94, 6.93], [-11.76, 0.67, 6.97], [-13.4, 0.46, 6.78], [-11.08, 4.57, 8.12], [-14.01, 4.54, 8.13], [-11.67, 2.93, 8.07], [-13.45, 2.9, 8.16], [-13.46, 0.41, 9.57], [-11.68, 0.41, 9.63], [-14.01, 2.06, 9.6], [-11.09, 2.09, 9.61], [-13.42, 2.88, 11.01], [-11.68, 2.91, 11.02], [-14.02, 4.56, 11.02], [-11.12, 4.55, 11.04], [-11.12, 2.06, 12.44], [-14.02, 2.07, 12.45], [-11.68, 0.42, 12.45], [-13.43, 0.39, 12.47], [-11.09, 4.58, 13.87], [-14.01, 4.55, 13.89], [-11.68, 2.89, 13.89], [-13.45, 2.91, 13.91], [-13.45, 0.42, 15.31], [-11.68, 0.41, 15.32], [-14.01, 2.06, 15.32], [-11.09, 2.09, 15.34], [-13.43, 2.88, 16.74], [-11.68, 2.91, 16.76], [-14.02, 4.56, 16.76], [-11.12, 4.55, 16.78], [-11.1, 2.06, 18.18], [-0.01, 2.07, 18.11], [-11.67, 0.43, 18.17], [-13.42, 0.41, 18.14], [-11.08, 4.57, 19.59], [-0.0, 4.54, 19.49], [-11.68, 2.9, 19.59], [-13.45, 2.91, 19.47], [-13.43, 0.46, 20.88], [-11.69, 0.4, 21.03], [-0.02, 2.07, 20.84], [-11.13, 2.06, 21.13], [-13.51, 3.01, 22.11], [-11.88, 2.94, 22.48], [-0.09, 4.47, 22.02], [-11.14, 4.49, 22.42], [-13.72, 3.16, 34.24], [-1.11, 4.61, 34.13], [-13.72, 0.6, 32.88], [-1.11, 2.26, 32.88], [-13.72, 3.11, 31.41], [-1.11, 4.77, 31.4], [-13.72, 0.62, 29.96], [-1.11, 2.28, 29.95], [-13.72, 3.1, 28.45], [-1.1, 4.77, 28.48], [-13.72, 0.62, 27.01], [-1.1, 2.29, 27.0], [-13.73, 3.1, 25.5], [-1.11, 4.75, 25.53], [-13.76, 0.72, 24.19], [-1.29, 2.22, 24.1], [-2.51, 3.16, 34.24], [-3.91, 4.61, 34.13], [-2.51, 0.6, 32.88], [-3.91, 2.26, 32.88], [-2.51, 3.11, 31.41], [-3.91, 4.77, 31.4], [-2.51, 0.62, 29.96], [-3.91, 2.28, 29.95], [-2.5, 3.1, 28.48], [-3.9, 4.77, 28.51], [-2.5, 0.62, 27.04], [-3.91, 2.27, 27.05], [-2.55, 3.09, 25.57], [-3.93, 4.76, 25.61], [-2.6, 0.57, 24.16], [-3.98, 2.26, 24.06], [-5.31, 3.16, 34.24], [-6.71, 4.61, 34.13], [-5.31, 0.6, 32.88], [-6.72, 2.26, 32.88], [-5.31, 3.11, 31.41], [-6.72, 4.77, 31.4], [-5.31, 0.62, 29.96], [-6.72, 2.28, 29.95], [-5.31, 3.1, 28.5], [-6.72, 4.76, 28.52], [-5.31, 0.61, 27.08], [-6.71, 2.27, 27.06], [-5.3, 3.1, 25.6], [-6.72, 4.72, 25.66], [-5.34, 0.63, 24.27], [-6.69, 2.24, 24.21], [-8.12, 3.16, 34.24], [-9.52, 4.61, 34.13], [-8.12, 0.6, 32.88], [-9.52, 2.26, 32.88], [-8.12, 3.11, 31.41], [-9.52, 4.77, 31.4], [-8.11, 0.62, 29.96], [-9.52, 2.28, 29.95], [-8.12, 3.1, 28.49], [-9.53, 4.77, 28.49], [-8.12, 0.62, 27.05], [-9.52, 2.28, 27.02], [-8.1, 3.09, 25.59], [-9.49, 4.78, 25.56], [-8.03, 0.59, 24.2], [-9.34, 2.27, 23.97], [-10.92, 3.16, 34.24], [-12.32, 4.61, 34.13], [-10.92, 0.6, 32.88], [-12.32, 2.26, 32.88], [-10.92, 3.11, 31.41], [-12.32, 4.77, 31.4], [-10.92, 0.62, 29.96], [-12.32, 2.28, 29.95], [-10.92, 3.11, 28.46], [-12.32, 4.77, 28.48], [-10.92, 0.62, 27.01], [-12.32, 2.29, 26.99], [-10.86, 3.11, 25.54], [-12.33, 4.75, 25.49], [-10.83, 0.6, 24.13], [-12.18, 2.18, 24.17]], "relaxed_positions_A": [[-6.36, 2.1, 6.72], [-9.47, 1.94, 6.93], [-7.09, 0.67, 6.97], [-8.73, 0.46, 6.78], [-6.41, 4.57, 8.12], [-9.33, 4.54, 8.13], [-6.99, 2.93, 8.07], [-8.77, 2.9, 8.16], [-8.78, 0.41, 9.57], [-7.01, 0.41, 9.63], [-9.34, 2.06, 9.6], [-6.41, 2.09, 9.61], [-8.75, 2.88, 11.01], [-7.01, 2.91, 11.02], [-9.34, 4.56, 11.02], [-6.44, 4.55, 11.04], [-6.44, 2.06, 12.44], [-9.34, 2.07, 12.45], [-7.01, 0.42, 12.45], [-8.75, 0.39, 12.47], [-6.42, 4.58, 13.87], [-9.34, 4.55, 13.89], [-7.01, 2.89, 13.89], [-8.78, 2.91, 13.91], [-8.78, 0.42, 15.31], [-7.01, 0.41, 15.32], [-9.34, 2.06, 15.32], [-6.42, 2.09, 15.34], [-8.75, 2.88, 16.74], [-7.01, 2.91, 16.76], [-9.34, 4.56, 16.76], [-6.44, 4.55, 16.78], [-6.45, 2.07, 18.2], [-9.34, 2.06, 18.21], [-7.0, 0.42, 18.21], [-8.75, 0.38, 18.22], [-6.42, 4.6, 19.66], [-9.34, 4.53, 19.64], [-7.0, 2.91, 19.72], [-8.78, 2.88, 19.73], [-8.79, 0.4, 21.06], [-7.0, 0.48, 21.18], [-9.42, 2.01, 21.12], [-6.4, 2.17, 21.22], [-8.85, 2.81, 22.6], [-7.02, 3.03, 22.67], [-9.48, 4.47, 22.4], [-6.48, 4.68, 22.66], [-1.68, 2.1, 6.72], [-4.79, 1.94, 6.93], [-2.42, 0.67, 6.97], [-4.05, 0.46, 6.78], [-1.74, 4.57, 8.12], [-4.66, 4.54, 8.13], [-2.32, 2.93, 8.07], [-4.1, 2.9, 8.16], [-4.11, 0.41, 9.57], [-2.34, 0.41, 9.63], [-4.67, 2.06, 9.6], [-1.74, 2.09, 9.61], [-4.08, 2.88, 11.01], [-2.33, 2.91, 11.02], [-4.67, 4.56, 11.02], [-1.77, 4.55, 11.04], [-1.77, 2.06, 12.44], [-4.67, 2.07, 12.45], [-2.33, 0.42, 12.45], [-4.08, 0.39, 12.47], [-1.75, 4.58, 13.87], [-4.67, 4.55, 13.89], [-2.33, 2.89, 13.89], [-4.11, 2.91, 13.91], [-4.11, 0.42, 15.31], [-2.33, 0.41, 15.32], [-4.67, 2.06, 15.32], [-1.75, 2.09, 15.34], [-4.08, 2.88, 16.74], [-2.33, 2.91, 16.76], [-4.67, 4.56, 16.76], [-1.77, 4.55, 16.78], [-1.79, 2.06, 18.17], [-4.68, 2.07, 18.22], [-2.35, 0.42, 18.19], [-4.1, 0.38, 18.22], [-1.75, 4.58, 19.59], [-4.68, 4.54, 19.65], [-2.36, 2.91, 19.64], [-4.12, 2.9, 19.73], [-4.08, 0.4, 21.06], [-2.3, 0.47, 21.07], [-4.64, 2.04, 21.17], [-1.75, 2.11, 21.04], [-3.87, 2.82, 22.63], [-2.01, 2.96, 22.59], [-4.49, 4.46, 22.45], [-1.65, 4.66, 22.51], [-11.03, 2.1, 6.72], [-0.12, 1.94, 6.93], [-11.76, 0.67, 6.97], [-13.4, 0.46, 6.78], [-11.08, 4.57, 8.12], [-14.01, 4.54, 8.13], [-11.67, 2.93, 8.07], [-13.45, 2.9, 8.16], [-13.46, 0.41, 9.57], [-11.68, 0.41, 9.63], [-14.01, 2.06, 9.6], [-11.09, 2.09, 9.61], [-13.42, 2.88, 11.01], [-11.68, 2.91, 11.02], [-14.02, 4.56, 11.02], [-11.12, 4.55, 11.04], [-11.12, 2.06, 12.44], [-14.02, 2.07, 12.45], [-11.68, 0.42, 12.45], [-13.43, 0.39, 12.47], [-11.09, 4.58, 13.87], [-14.01, 4.55, 13.89], [-11.68, 2.89, 13.89], [-13.45, 2.91, 13.91], [-13.45, 0.42, 15.31], [-11.68, 0.41, 15.32], [-14.01, 2.06, 15.32], [-11.09, 2.09, 15.34], [-13.43, 2.88, 16.74], [-11.68, 2.91, 16.76], [-14.02, 4.56, 16.76], [-11.12, 4.55, 16.78], [-11.1, 2.06, 18.18], [-0.01, 2.07, 18.12], [-11.67, 0.42, 18.19], [-13.42, 0.41, 18.14], [-11.09, 4.56, 19.6], [0.0, 4.54, 19.51], [-11.68, 2.89, 19.62], [-13.45, 2.91, 19.47], [-13.44, 0.47, 20.89], [-11.7, 0.4, 21.06], [-0.03, 2.08, 20.86], [-11.14, 2.06, 21.14], [-13.52, 3.03, 22.11], [-11.9, 2.94, 22.52], [-0.09, 4.49, 22.05], [-11.17, 4.49, 22.46], [-13.71, 3.2, 34.26], [-1.1, 4.64, 34.15], [-13.71, 0.63, 32.9], [-1.1, 2.29, 32.9], [-13.71, 3.14, 31.43], [-1.1, 4.8, 31.43], [-13.71, 0.65, 29.98], [-1.1, 2.31, 29.97], [-13.71, 3.13, 28.5], [-1.09, 4.8, 28.51], [-13.71, 0.64, 27.05], [-1.09, 2.31, 27.04], [-13.72, 3.11, 25.55], [-1.1, 4.79, 25.58], [-13.74, 0.69, 24.2], [-1.25, 2.21, 24.14], [-2.5, 3.2, 34.26], [-3.9, 4.64, 34.15], [-2.5, 0.63, 32.9], [-3.9, 2.29, 32.9], [-2.5, 3.14, 31.43], [-3.9, 4.8, 31.43], [-2.5, 0.65, 29.98], [-3.9, 2.31, 29.97], [-2.49, 3.13, 28.51], [-3.89, 4.8, 28.53], [-2.5, 0.65, 27.08], [-3.89, 2.31, 27.07], [-2.52, 3.13, 25.6], [-3.91, 4.8, 25.64], [-2.59, 0.59, 24.18], [-3.95, 2.27, 24.12], [-5.3, 3.2, 34.26], [-6.7, 4.64, 34.15], [-5.3, 0.63, 32.9], [-6.7, 2.29, 32.9], [-5.3, 3.14, 31.43], [-6.7, 4.8, 31.43], [-5.3, 0.65, 29.98], [-6.7, 2.31, 29.97], [-5.3, 3.14, 28.53], [-6.71, 4.79, 28.54], [-5.3, 0.66, 27.1], [-6.71, 2.31, 27.09], [-5.3, 3.14, 25.64], [-6.71, 4.78, 25.66], [-5.33, 0.66, 24.28], [-6.69, 2.24, 24.25], [-8.1, 3.2, 34.26], [-9.51, 4.64, 34.15], [-8.1, 0.63, 32.9], [-9.51, 2.29, 32.9], [-8.1, 3.14, 31.43], [-9.51, 4.8, 31.43], [-8.1, 0.65, 29.98], [-9.51, 2.31, 29.97], [-8.11, 3.13, 28.52], [-9.51, 4.8, 28.52], [-8.1, 0.65, 27.09], [-9.52, 2.31, 27.05], [-8.09, 3.13, 25.62], [-9.47, 4.8, 25.61], [-8.05, 0.61, 24.19], [-9.36, 2.27, 24.03], [-10.91, 3.2, 34.26], [-12.31, 4.64, 34.15], [-10.91, 0.63, 32.9], [-12.31, 2.29, 32.9], [-10.91, 3.14, 31.43], [-12.31, 4.8, 31.43], [-10.91, 0.65, 29.98], [-12.31, 2.31, 29.97], [-10.91, 3.13, 28.5], [-12.31, 4.8, 28.51], [-10.91, 0.64, 27.05], [-12.31, 2.31, 27.03], [-10.88, 3.13, 25.59], [-12.32, 4.78, 25.55], [-10.8, 0.61, 24.17], [-12.19, 2.15, 24.19]], "largest_force_eV_per_A": 0.063}, "run_times": ["structure search with the learned potential PET-MAD and D3 (224 atoms): 798 s on 16 vCPUs (AMD EPYC).", "r²SCAN+rVV10 potentials and edges of a bulk crystal in our DFT code (16 atoms): 6 s on 16 vCPUs (AMD EPYC).", "HSE06 band edges of a bulk crystal in our DFT code (16 atoms): 7 s on 16 vCPUs (AMD EPYC).", "r²SCAN+rVV10 relaxation of a slab in our DFT code, 5 runs (80 to 224 atoms): 64 to 681 s each on 16 vCPUs (AMD EPYC).", "r²SCAN+rVV10 single point of a slab in our DFT code, 5 runs (80 to 224 atoms): 35 to 370 s each on 16 vCPUs (AMD EPYC)."]}